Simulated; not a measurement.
{"property": "how strain changes a point defect's energies", "host": "rutile SnO2", "formula": "SnO2", "defect": "Zn on a site of Sn", "symbol": "Zn_Sn", "method": "Plane-wave PAW DFT, in a supercell of 120 sites with one k-point away from Γ, Gaussian smearing of 0.01 eV and no symmetry, at 0 K and without vibrations, dispersion or spin–orbit coupling. Each charge starts from its own lowest site, structure and spin, which a search of many sites, rebonded shapes and random moves had found in r²SCAN and HSE06, without strain and with an older build. HSE06 relaxed the atoms to 0.005 eV/Å without strain, and to 0.01 at each strain of the series. DD-r²SCAN, r²SCAN and HSEsol each moved the atoms again, without strain. Each method has its own lattice and elastic constants, and its cutoff's middle is 510 eV in HSE06, 570 eV in DD-r²SCAN, 570 eV in r²SCAN and 570 eV in HSEsol. DD-r²SCAN is a dielectric-dependent global hybrid on r²SCAN, whose 24.3% of exact exchange is the inverse of r²SCAN's optical permittivity. G₀W₀ gives only the slope of the host's gap, on r²SCAN's orbitals and lattice and among 4×4×4 k-points, and warned that its gap or screening isn't converged. Each relaxed cell was searched for lower electronic states, with an open shell's net spin held. A strained one starts from the unstrained structure and magnetic order, so another form may come lower under strain. Dipoles come from the stress less the perfect supercell's, averaged over the defect's own symmetry. Charged formation energies have Kumagai and Oba's correction, with r²SCAN's static permittivity and its slope in the strain. Their dipoles take the band edge's own slope, in place of the program's estimated offset.", "known_error": "Against measurements, and as a share of their mean size, HSE06 missed the volumes of 12 dopants in Si, Ge, GaAs and diamond by 20% on average, the pressure shifts of 16 levels in Si, Ge, GaAs and InP by 19%, and the traceless dipoles of 6 defects in Si and diamond by 26%, with every clear sign right. Most of those levels' shifts are largely the band's own. No other host was checked, and so no oxide or nitride.", "definitions": "Strain and stress are positive in tension. The conventional cell's a lies along x and its b in the plane of x and y, and tensors are listed as xx, yy, zz, yz, xz and xy. The elastic dipole is minus the formation energy's slope in the strain, with the atoms' chemical potentials fixed. The relaxation volume is that energy's slope in the pressure, where 1 Å³ is 6.24 meV/GPa. It's the crystal's change of volume at a fixed number of sites. An atom's listed neighbours are only its nearest, and may leave out bonds that are over about a tenth longer. A charged defect's values depend on where its electrons go, and have the Fermi level tied to the valence band's top unless they name the conduction band. Where a strain splits either edge, dipoles and slopes take its mean, while the series takes the highest valence state and the lowest conduction one. Under biaxial strain the crystal is a film on the named plane with a free face, and under uniaxial stress a bar along the named direction with free sides, both by linear elasticity. The values hold only for the printed form and its copies under the host's symmetry. Any form on an unlike site or along an unlike bond wasn't strained, though it can lie close in energy and have slopes of the other sign.", "notes": ["By the search it can also take the charge 0, +1 and +2, at which it wasn't strained.", "All the methods share a supercell and k-point that needn't have the host's symmetry. Where an unpaired electron has nearly equal orbitals to choose from, that can pick one or turn the dipole.", "r²SCAN has no value for the charge -1, since its spin was shared out differently."], "host_crystal": {"space_group": "P4_2/mnm", "a_b_c_Å": {"HSE06": [4.755, 4.755, 3.188], "DD-r²SCAN": [4.721, 4.721, 3.172], "r²SCAN": [4.76, 4.76, 3.201], "HSEsol": [4.718, 4.718, 3.172]}, "volume_per_atom_Å3": {"HSE06": 12.01, "DD-r²SCAN": 11.78, "r²SCAN": 12.08, "HSEsol": 11.77}, "bulk_modulus_GPa": {"HSE06": 206, "DD-r²SCAN": 227, "r²SCAN": 203, "HSEsol": 220}, "elastic_constants_in_HSE06_GPa": {"C11": 259, "C12": 173, "C13": 155, "C33": 454, "C44": 101, "C66": 206}, "band_gap_eV": {"HSE06": 2.94, "DD-r²SCAN": 4.32, "r²SCAN": 1.78, "HSEsol": 3.08}, "gap_under_pressure_meV_per_GPa": {"HSE06": 55.0, "DD-r²SCAN": 53.7, "r²SCAN": 53.5, "HSEsol": 53.4, "G₀W₀": 69.0}, "dipole_to_add_per_unit_charge_for_the_conduction_band_in_HSE06_eV": [10.5, 10.5, 15.2, 0.0, 0.0, 0.0]}, "states": [{"charge": -1, "net_spin_μB": 1, "structure_in_HSE06": {"point_group_within_0.04_Å": "m", "in_words": "One Zn has 6 O at 2.00 to 2.27 Å, and lies 0.16 Å from a site of Sn, which in the perfect crystal has 6 neighbours at a mean 2.06 Å. The largest moments, in μB, are 0.86 on O.", "nearest_atoms_Å": ["Zn 0.00 0.00 0.00", "O 0.86 0.86 1.60", "O 0.83 0.83 -1.71", "O -1.58 1.35 -0.09", "O 1.35 -1.58 -0.09", "O -1.03 -1.03 1.55", "O -1.06 -1.05 -1.71"]}, "Bader_charges_and_volumes_in_HSE06": "Zn +1.43 e and 8.8 Å³; the perfect host's O -1.32 e and 13.1 Å³; the perfect host's Sn +2.64 e and 9.8 Å³", "elastic_dipole_eV": {"HSE06": [4.3, 4.3, 2.2, -0.4, -0.4, 2.4], "DD-r²SCAN": [4.3, 4.3, 1.9, -0.4, -0.4, 3.0], "HSEsol": [3.6, 3.6, 1.3, -0.4, -0.4, 2.4]}, "relaxation_volume_Å3": {"HSE06": 3.1, "DD-r²SCAN": 2.7, "HSEsol": 2.4}, "relaxation_volume_with_the_Fermi_level_at_the_conduction_band_Å3": {"HSE06": -5.8, "DD-r²SCAN": -5.9, "HSEsol": -6.2}, "slopes_of_the_formation_energy": {"meV_per_%_of_biaxial_strain": {"(0 0 1)": {"HSE06": -70, "DD-r²SCAN": -73, "HSEsol": -64}}, "meV_per_%_of_strain_under_uniaxial_stress": {"[1 0 0]": {"HSE06": -15, "DD-r²SCAN": -14, "HSEsol": -13}}}}, {"charge": -2, "net_spin_μB": 0, "structure_in_HSE06": {"point_group_within_0.1_Å": "mmm", "in_words": "One Zn has 6 O at 2.09 to 2.11 Å, and lies on a site of Sn, which in the perfect crystal has 6 neighbours at a mean 2.06 Å.", "nearest_atoms_Å": ["Zn 0.00 0.00 0.00", "O 1.48 -1.49 0.00", "O -1.48 1.49 0.00", "O -0.94 -0.94 1.64", "O 0.94 0.94 1.64", "O -0.94 -0.94 -1.64", "O 0.94 0.94 -1.64"]}, "Bader_charges_and_volumes_in_HSE06": "Zn +1.43 e and 8.7 Å³", "elastic_dipole_eV": {"HSE06": [4.0, 4.0, 2.6, 0.0, 0.0, -2.3], "DD-r²SCAN": [3.9, 3.9, 2.2, 0.0, 0.0, -1.9], "r²SCAN": [3.3, 3.3, 1.6, 0.0, 0.0, -2.0], "HSEsol": [3.5, 3.5, 1.7, 0.0, 0.0, -2.0]}, "relaxation_volume_Å3": {"HSE06": 2.9, "DD-r²SCAN": 2.6, "r²SCAN": 2.4, "HSEsol": 2.3}, "relaxation_volume_with_the_Fermi_level_at_the_conduction_band_Å3": {"HSE06": -14.7, "DD-r²SCAN": -14.7, "r²SCAN": -14.7, "HSEsol": -14.8}, "slopes_of_the_formation_energy": {"meV_per_%_of_biaxial_strain": {"(0 0 1)": {"HSE06": -63, "DD-r²SCAN": -64, "r²SCAN": -56, "HSEsol": -58}}, "meV_per_%_of_strain_under_uniaxial_stress": {"[1 0 0]": {"HSE06": -13, "DD-r²SCAN": -13, "r²SCAN": -11, "HSEsol": -12}}}}], "levels": [{"transition": "(-1/-2)", "above_the_valence_band_eV": {"HSE06": 1.23, "DD-r²SCAN": 1.9, "HSEsol": 1.16}, "growth_of_its_distance_from_the_valence_band_meV_per_GPa": {"HSE06": -1, "DD-r²SCAN": -1, "HSEsol": 0}, "growth_of_its_distance_from_the_conduction_band_meV_per_GPa": {"HSE06": 56, "DD-r²SCAN": 55, "HSEsol": 54}}], "agreement_of_the_methods": "Each of the defect's volumes and slopes has 3 to 4 methods. Of the 9 that aren't close to zero, they agree on every sign, and their range is a median 13% of the largest size.", "series_in_HSE06": {"hydrostatic_pressure": {"volume_change_%": [-1.5, 0.0, 1.5], "pressure_GPa": [3.22, 0.0, -2.96], "band_gap_eV": [3.117, 2.944, 2.778], "charge_-1": {"change_in_formation_energy_meV": [56, 0, -64], "mean_distance_from_Zn_to_its_5_nearest_O_Å": [2.06, 2.075, 2.09]}, "charge_-2": {"change_in_formation_energy_meV": [55, 0, -62], "mean_distance_from_Zn_to_its_6_nearest_O_Å": [2.089, 2.104, 2.12]}, "(-1/-2)_above_the_valence_band_eV": [1.229, 1.23, 1.232]}, "biaxial_strain_on_(0 0 1)": {"strain_%": [-2.0, -1.0, 0.0, 1.0, 2.0], "stress_GPa": [-6.99, -3.38, 0.0, 3.14, 6.02], "volume_change_per_unit_strain": 1.32, "band_gap_eV": [3.184, 3.058, 2.944, 2.844, 2.76], "rise_of_the_valence_top_beyond_its_mean_slope_meV": [-8, -2, 0, -2, -9], "charge_-1": {"change_in_formation_energy_meV": [123, 67, 0, -75, -159], "mean_distance_from_Zn_to_its_5_nearest_O_Å": [2.051, 2.063, 2.075, 2.087, 2.099]}, "charge_-2": {"change_in_formation_energy_meV": [116, 63, 0, -69, -145], "mean_distance_from_Zn_to_its_6_nearest_O_Å": [2.083, 2.094, 2.104, 2.115, 2.125]}, "(-1/-2)_above_the_valence_band_eV": [1.223, 1.227, 1.23, 1.236, 1.244]}, "uniaxial_stress_along_[1 0 0]": {"strain_%": [-1.0, 0.0, 1.0], "stress_GPa": [-1.34, 0.0, 1.36], "volume_change_per_unit_strain": 0.27, "band_gap_eV": [2.968, 2.944, 2.923], "charge_-1": {"change_in_formation_energy_meV": [16, 0, -15], "mean_distance_from_Zn_to_its_5_nearest_O_Å": [2.072, 2.075, 2.077]}, "charge_-2": {"change_in_formation_energy_meV": [17, 0, -10], "mean_distance_from_Zn_to_its_6_nearest_O_Å": [2.102, 2.104, 2.106]}, "(-1/-2)_above_the_valence_band_eV": [1.231, 1.23, 1.236]}}, "run_times": ["HSE06 relaxation and search for lower states of the perfect supercell, in the DFT code (120 atoms): 27 s on one H200.", "HSE06 relaxation and search for lower states, in the DFT code, 2 runs (120 atoms): 33 to 36 s each on one H100.", "HSE06 relaxations and searches for lower states under strain of the perfect supercell, in the DFT code, 2 runs (120 atoms): 42 to 43 s each on one H200.", "HSE06 relaxations and searches for lower states under strain of the perfect supercell, in the DFT code (120 atoms): 67 s on one H100.", "HSE06 relaxations and searches for lower states under strain, in the DFT code, 2 runs (120 atoms): 211 to 213 s each on one H100.", "DD-r²SCAN relaxation and search for lower states of the perfect supercell, in the DFT code (120 atoms): 31 s on one H200.", "DD-r²SCAN relaxation and search for lower states, in the DFT code, 2 runs (120 atoms): 31 to 48 s each on one H100.", "r²SCAN relaxation and search for lower states of the perfect supercell, in the DFT code (120 atoms): 69 s on 8 vCPUs (AMD EPYC).", "r²SCAN relaxation and search for lower states, in the DFT code, 2 runs (120 atoms): 81 to 787 s each on 8 vCPUs (AMD EPYC).", "HSEsol relaxation and search for lower states of the perfect supercell, in the DFT code (120 atoms): 30 s on one H200.", "HSEsol relaxation and search for lower states, in the DFT code, 2 runs (120 atoms): 48 to 78 s each on one H100."]}